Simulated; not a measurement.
{"material": "I4/mcm RbN₃(001) on P-4m2 HgCdTe₂(001) [zincblende (100)]", "family": "junctions of semiconductors and insulators", "design": {"substrate": "HgCdTe2", "film": "RbN3", "fit": 1}, "method": "One abrupt interface between two stoichiometric slabs in vacuum, at 0 K, with the film strained to the substrate. Indices are on the axes of each space group's standard setting. Each crystal was relaxed beforehand in r²SCAN+rVV10 in VASP. The learned potential PET-MAD ranked its faces and endings, and with D3 chose the arrangement, and but for magnetic metals and some other magnets set the film's thinning and inner displacements and each slab's far face, which DFT holds as they are. r²SCAN+rVV10 in our DFT code (PAW, 480 eV, dipole correction) relaxed up to 6 Å on each side of the interface, and the same atoms of each slab alone, for up to three pairs of endings. The values are those of the pair with the highest work of separation less the cost of its two cuts, which is the potential's less what the bare slabs gain in DFT. Band edges are those of the unstrained bulk crystals in HSE06, plus any spin–orbit shift from r²SCAN in VASP, lined up by the atoms' potentials in each slab's middle, and followed to the interface along any field there.", "check_against_measurements": {"summary": "The valence offsets were compared with published measurements on 103 pairs, whatever face was measured, and the conduction offsets on 40, many of them derived from measured gaps. They were 0.91 and 0.93 eV off (root mean square). Half of the valence offsets were within 0.38 eV, but 19 missed by over 1 eV, and the worst by 3.9 eV. Sorted afterwards, those with a face that is said to be made neutral by a partly filled plane, or with a warning of a field, did no better than predicting no change, and those with a gap of over 6 eV were about 1.2 eV off. The work and the dipole are unchecked. About a fifth of the library was added after this comparison: most of its magnets, ordered alloys and semimetals, every crystal of over 24 atoms, and those with Pr, Nd or a noble gas.", "properties": {"valence offset": {"bar": "missed, with a mean error in a change of 0.92 eV, against a bar of 0.35 and 1.76 for predicting no change", "least_change_taken_as_resolved": "0.95 eV"}, "conduction offset": {"bar": "missed, with a mean error in a change of 0.70 eV, against a bar of 0.35 and 1.42 for predicting no change", "least_change_taken_as_resolved": "0.95 eV"}}}, "warnings": ["Spin–orbit coupling may close or invert HgCdTe₂'s gap, which these edges don't allow for, so they may be out by a few tenths of an eV.", "Under this face, HgCdTe₂'s ordered cell has planes with unlike shares of Hg and Cd, where a random alloy's are alike. So its bare levels and the values belong to this ordering and ending, and needn't be the alloy's.", "HgCdTe₂ is a small ordered cell, which stands for a crystal whose mixed atoms are usually disordered. Its gap and band edges may differ from a random one's by a few tenths of an eV.", "Nothing tests how far the two crystals would react in time, or whether this interface could be grown. Other faces, endings or oxygen contents can give very different values."], "caution": "Some of these results are doubtful; see the notes after them.", "substrate": {"formula": "HgCdTe2", "space_group": "P-4m2", "lattice_lengths_A": [4.609, 4.609, 6.555], "face": "(001)", "cells_in_the_ending": 2, "outer_planes_before_relaxing": "Hg, Te₂ at 1.6 Å", "on_the_relaxed_bare_face": "each element's outermost atom lies at a depth of 0.0 Å for Hg, 0.1 Å for Te and 1.8 Å for Cd", "hse06_gap_eV": 0.43, "r2scan_rvv10_gap_without_spin_orbit_coupling_eV": 0.29, "spin_orbit_coupling_included": true, "bare_ionisation_energy_eV": 5.07, "bare_electron_affinity_eV": 4.64}, "film": {"formula": "RbN3", "space_group": "I4/mcm", "lattice_lengths_A": [6.255, 6.255, 7.357], "face": "(001)", "cells_in_the_ending": 1, "outer_planes_before_relaxing": "N₃, Rb₂ at 1.8 Å (the cut goes through a plane of N₆, and leaves it partly filled, with N₃)", "on_the_relaxed_bare_face": "each element's outermost atom lies at a depth of 0.0 Å for N and 1.3 Å for Rb", "note": "The lattice lengths are the unstrained crystal's, and the bare levels the strained film's.", "hse06_gap_eV": 5.56, "r2scan_rvv10_gap_without_spin_orbit_coupling_eV": 4.67, "spin_orbit_coupling_included": true, "bare_ionisation_energy_eV": 6.54, "bare_electron_affinity_eV": 0.98}, "fit": "1 cell of RbN₃(001) on 2 of HgCdTe₂(001), with [100] along [110], in 42.5 Å² and 72 atoms; the film is strained by +4.2% and +4.2% in the plane and −3.1% along its normal", "values": {"valence_offset_eV": -1.75, "conduction_offset_eV": 3.38, "work_of_separation_J_per_m2": 0.29, "shortest_distance_across_A": 2.74, "interface_dipole_eV": -0.28, "alignment": "straddling (type I), with the lower conduction edge in HgCdTe₂ and the higher valence edge in HgCdTe₂"}, "standard_errors": {}, "definitions": {"valence_offset_eV": "The film's valence edge less the substrate's.", "conduction_offset_eV": "The film's conduction edge less the substrate's.", "work_of_separation_J_per_m2": "The energy to part the interface into two relaxed slabs, with the film still strained.", "shortest_distance_across_A": "The shortest distance between an atom of the substrate and one of the film.", "interface_dipole_eV": "How far joining raises the film's levels against the substrate's, from where a common vacuum level puts them."}, "search": ["the learned potential PET-MAD, with D3's dispersion, relaxed 30 placings of 2 pairs of endings, and has a work of separation of 0.26 J/m² for this one", "HgCdTe₂(001) is made neutral by a partly filled outer plane, and ends, before relaxing and in 2 cells of its face, in Hg, Te₂ at 1.6 Å", "RbN₃ ends, before relaxing and in one cell of its face, in N₃, Rb₂ at 1.8 Å (the cut goes through a plane of N₆, and leaves it partly filled, with N₃)", "HgCdTe₂'s indices are on its ordered cell's axes, and its (001) is the (100) face of its parent zincblende"], "other_endings": ["in the same DFT with RbN₃ ending in Rb, N₆ at 1.8 Å (the cut goes through a plane of Rb₂, and leaves it partly filled, with Rb), which ranks 0.06 J/m² behind: valence offset −0.42 eV, conduction offset +4.71 eV, dipole −1.97 eV and work of separation 0.24 J/m², with a bare ionisation energy of 3.52 eV for RbN₃ and N–Hg nearest across (its joined cell's furthest atom, of Hg, moved 1.01 Å; less sure, for a rearranged bare slab)"], "bonding": "shortest distance across 2.74 Å (N–Hg, the film's atom first); contacts within 1.17 times their covalent radii and 0.7 Å of both atoms' shortest: Rb–Te 2.4 per nm² at 3.90 Å", "structure": {"cell_A": [[4.609, 4.609, 0.0], [-4.609, 4.609, 0.0], [0.0, 0.0, 56.0]], "symbols": "Hg Te Te Cd Cd Te Te Hg Hg Te Te Cd Cd Te Te Hg Hg Te Te Cd Cd Te Te Hg Hg Te Te Cd Cd Te Te Hg N N N Rb Rb N N N N N N Rb Rb N N N N N N Rb Rb N N N N N N Rb Rb N N N N N N Rb Rb N N N", "substrate_atoms": 32, "positions_from_the_learned_potential_A": [[0.0, 0.0, 6.62], [0.0, 6.58, 6.72], [-0.0, 2.63, 6.74], [-2.3, 6.91, 8.43], [2.3, 6.9, 8.43], [2.32, 4.6, 10.06], [-2.32, 4.6, 10.06], [0.0, 0.0, 11.71], [0.0, 4.61, 11.71], [-0.0, 6.91, 13.35], [0.0, 2.3, 13.35], [-2.3, 6.91, 14.99], [2.3, 6.91, 14.99], [2.3, 4.61, 16.62], [-2.3, 4.61, 16.62], [0.0, 0.0, 18.26], [0.0, 4.61, 18.26], [-0.0, 6.91, 19.91], [0.0, 2.3, 19.91], [-2.3, 6.91, 21.54], [2.3, 6.91, 21.54], [2.3, 4.61, 23.17], [-2.3, 4.61, 23.17], [0.0, 0.0, 24.82], [0.0, 4.61, 24.82], [0.02, 6.9, 26.46], [-0.05, 2.32, 26.44], [2.27, 2.29, 28.02], [-2.31, 2.33, 28.17], [2.66, 4.55, 29.71], [-2.62, 4.67, 29.81], [0.02, 4.74, 29.98], [1.58, 6.77, 49.37], [-3.06, 3.34, 49.38], [1.61, 5.6, 49.35], [3.89, 4.45, 47.97], [-0.73, 4.46, 48.01], [1.58, 2.14, 46.13], [1.58, 6.76, 46.21], [1.54, 3.32, 46.14], [-2.98, 5.58, 46.13], [0.4, 6.73, 46.21], [-1.85, 2.18, 46.21], [-0.72, 4.45, 44.32], [3.88, 4.45, 44.39], [1.58, 6.75, 42.57], [1.58, 2.15, 42.57], [-3.25, 3.31, 42.58], [1.8, 5.59, 42.57], [0.42, 1.93, 42.58], [-1.86, 6.97, 42.57], [3.88, 4.45, 40.76], [-0.73, 4.45, 40.83], [1.58, 2.15, 39.01], [1.58, 6.76, 39.01], [1.36, 3.31, 39.01], [-2.81, 5.59, 39.01], [0.42, 6.54, 39.01], [-1.86, 2.37, 39.0], [-0.73, 4.45, 37.19], [3.88, 4.47, 37.15], [1.56, 6.74, 35.37], [1.6, 2.17, 35.36], [-3.09, 3.31, 35.37], [1.6, 5.57, 35.36], [0.43, 2.12, 35.35], [-1.83, 6.82, 35.36], [3.97, 4.43, 33.36], [-0.78, 4.47, 33.68], [1.49, 6.7, 32.23], [0.33, 6.57, 32.03], [-1.98, 2.23, 32.42]], "relaxed_positions_A": [[0.0, 0.0, 6.62], [0.0, 6.58, 6.72], [-0.0, 2.63, 6.74], [-2.3, 6.91, 8.43], [2.3, 6.9, 8.43], [2.32, 4.6, 10.06], [-2.32, 4.6, 10.06], [0.0, 0.0, 11.71], [0.0, 4.61, 11.71], [0.0, 6.91, 13.35], [0.0, 2.3, 13.35], [-2.3, 6.91, 14.99], [2.3, 6.91, 14.99], [2.3, 4.61, 16.62], [-2.3, 4.61, 16.62], [0.0, 0.0, 18.26], [0.0, 4.61, 18.26], [0.0, 6.91, 19.91], [0.0, 2.3, 19.91], [-2.3, 6.91, 21.54], [2.3, 6.91, 21.54], [2.3, 4.61, 23.17], [-2.3, 4.61, 23.17], [0.0, 0.0, 24.82], [0.0, 4.61, 24.82], [0.02, 6.9, 26.46], [-0.05, 2.32, 26.45], [2.27, 2.3, 28.03], [-2.31, 2.34, 28.17], [2.67, 4.56, 29.72], [-2.61, 4.67, 29.81], [0.04, 4.77, 29.99], [1.57, 6.77, 49.3], [-3.06, 3.34, 49.32], [1.6, 5.6, 49.29], [3.88, 4.45, 47.9], [-0.73, 4.46, 47.94], [1.58, 2.14, 46.06], [1.57, 6.76, 46.14], [1.53, 3.32, 46.07], [-2.99, 5.58, 46.07], [0.4, 6.73, 46.14], [-1.86, 2.18, 46.14], [-0.73, 4.45, 44.26], [3.87, 4.45, 44.32], [1.57, 6.75, 42.51], [1.58, 2.15, 42.51], [-3.26, 3.31, 42.51], [1.79, 5.59, 42.51], [0.42, 1.93, 42.51], [-1.87, 6.97, 42.5], [3.88, 4.45, 40.69], [-0.73, 4.45, 40.76], [1.57, 2.15, 38.95], [1.58, 6.76, 38.94], [1.35, 3.31, 38.95], [-2.82, 5.59, 38.94], [0.42, 6.54, 38.95], [-1.87, 2.37, 38.94], [-0.73, 4.45, 37.15], [3.88, 4.47, 37.13], [1.56, 6.74, 35.38], [1.59, 2.16, 35.35], [-3.09, 3.31, 35.38], [1.6, 5.57, 35.37], [0.42, 2.12, 35.34], [-1.84, 6.81, 35.35], [3.95, 4.42, 33.4], [-0.77, 4.46, 33.67], [1.49, 6.7, 32.23], [0.33, 6.57, 32.04], [-1.97, 2.21, 32.4]], "largest_force_eV_per_A": 0.023}, "notes_on_the_results": {"warnings": ["HgCdTe₂'s bare levels, and so the dipole, are those of its partly filled plane, and may be far from a real surface's. So may the line-up, where the crystals hardly bond.", "In the slab of RbN₃, the elements' potentials have shifted from the bulk's by amounts that differ by 0.29 eV, and their mean places its edges.", "RbN₃'s bare levels, and so the dipole, are those of its partly filled plane, and may be far from a real surface's. So may the line-up, where the crystals hardly bond.", "The joined cell has rearranged, moving an atom of Hg in HgCdTe₂ by 1.4 Å, and another search could end elsewhere.", "Alone, the slab of HgCdTe₂ has rearranged, moving an atom of Hg by 1.5 Å, much as in the joined cell. Its bare levels are that slab's, and the work is measured against it."]}, "run_times": ["structure search with the learned potential PET-MAD and D3 (72 atoms): 249 s on 16 vCPUs (AMD EPYC).", "r²SCAN+rVV10 potentials and edges of a bulk crystal in our DFT code, 2 runs (4 to 8 atoms): 4 to 7 s each on 16 vCPUs (AMD EPYC).", "HSE06 band edges of a bulk crystal in our DFT code, 2 runs (4 to 8 atoms): 7 to 8 s each on 16 vCPUs (AMD EPYC).", "r²SCAN+rVV10 relaxation of a slab in our DFT code, 5 runs (32 to 72 atoms): 53 to 360 s each on 16 vCPUs (AMD EPYC, Intel Xeon).", "r²SCAN+rVV10 single point of a slab in our DFT code, 5 runs (32 to 72 atoms): 22 to 224 s each on 16 vCPUs (AMD EPYC, Intel Xeon)."]}